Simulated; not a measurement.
{"formula": "Mg2TaN3", "space_group": "C2/m", "property": "band gap", "method": {"name": "HSE06, without phonons or spin–orbit coupling, but for the values that name the coupling", "program": "dft", "known_error": "In our tests on 150 semiconductors to which it gave 1 to 4 eV, HSE06 missed the measured gap by 0.3 eV on average, and was up to about 1 eV too narrow in ionic ones."}, "notes": ["The change that spin–orbit coupling makes to the gap is from HSE06 made self-consistent with it.", "Coordinates of k are in the reciprocal axes of the conventional cell."], "structure": {"cell": {"a": 5.35, "b": 9.251, "c": 5.352, "beta": 109.66}, "sites": [["Mg", "2a", 0, 0, 0], ["Mg", "2d", 0, 0.5, 0.5], ["Mg", "4g", 0, 0.3372, 0], ["Ta", "4h", 0, 0.168, 0.5], ["N", "4i", 0.2309, 0, 0.7377], ["N", "8j", 0.2478, 0.1742, 0.2672]], "relaxed_in": "r²SCAN", "starting_structure": "a guess, made by putting other elements into another crystal's structure, and relaxing or resizing it with learned potentials"}, "values": {"band_gap_eV": 2.15, "gap_type": "indirect", "valence_top_at": "Γ", "conduction_bottom_at": "zone-boundary point k = (0, 1, 0)", "least_direct_gap_eV": 2.54, "least_direct_gap_at": "zone-boundary point k = (0, 1, 0)", "band_gap_with_spin_orbit_eV": 2.11, "least_direct_gap_with_spin_orbit_eV": 2.54}, "ground_state": {"method": "r²SCAN", "program": "dft", "energy_above_hull_meV_per_atom": 0, "band_gap_eV": 1.54, "band_gap_with_spin_orbit_eV": 1.51, "magnetic_order": "none"}, "run_times": {"this_property": ["HSE06 single point with band energies, 2 runs (12 atoms): 9 s (3×3×3 k-mesh, bands at 1 k-point) and 28 s (84 k-points, bands at 2 k-points) on 16 vCPUs (AMD EPYC).", "HSE06+SOC single point with band energies (12 atoms, 3×3×3 k-mesh, bands at 1 k-point): 90 s on 16 vCPUs (Intel Xeon).", "Together these used 34 vCPU-minutes."]}}